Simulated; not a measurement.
{"material": "P-3m1 BaMg₂Bi₂(10-11) on I-42m Zr₃GeO₈(103)", "family": "junctions of semiconductors and insulators", "design": {"substrate": "Zr3GeO8", "film": "BaMg2Bi2", "fit": 1}, "method": "One abrupt interface between two stoichiometric slabs in vacuum, at 0 K, with the film strained to the substrate. Indices are on the axes of each space group's standard setting. Each crystal was relaxed beforehand in r²SCAN+rVV10 in VASP. The learned potential PET-MAD ranked its faces and endings, and with D3 chose the arrangement, and but for magnetic metals and some other magnets set the film's thinning and inner displacements and each slab's far face, which DFT holds as they are. r²SCAN+rVV10 in our DFT code (PAW, 480 eV, dipole correction) relaxed up to 6 Å on each side of the interface, and the same atoms of each slab alone, for up to three pairs of endings. The values are those of the pair with the highest work of separation less the cost of its two cuts, which is the potential's less what the bare slabs gain in DFT. Band edges are those of the unstrained bulk crystals in HSE06, plus any spin–orbit shift, lined up by the atoms' potentials in each slab's middle, and followed to the interface along any field there. The spin–orbit shifts of BaMg₂Bi₂ are HSE06's own, on that build. They're how far the whole zone's edges move, against the mean potential, when the coupling is turned on. The spin–orbit shifts of Zr₃GeO₈ are from r²SCAN in VASP.", "check_against_measurements": {"summary": "The valence offsets were compared with published measurements on 103 pairs, whatever face was measured, and the conduction offsets on 40, many of them derived from measured gaps. They were 0.91 and 0.93 eV off (root mean square). Half of the valence offsets were within 0.38 eV, but 19 missed by over 1 eV, and the worst by 3.9 eV. Sorted afterwards, those with a face that is said to be made neutral by a partly filled plane, or with a warning of a field, did no better than predicting no change, and those with a gap of over 6 eV were about 1.2 eV off. The work and the dipole are unchecked. About a fifth of the library was added after this comparison: most of its magnets, ordered alloys and semimetals, every crystal of over 24 atoms, and those with Pr, Nd or a noble gas.", "properties": {"valence offset": {"bar": "missed, with a mean error in a change of 0.92 eV, against a bar of 0.35 and 1.76 for predicting no change", "least_change_taken_as_resolved": "0.95 eV"}, "conduction offset": {"bar": "missed, with a mean error in a change of 0.70 eV, against a bar of 0.35 and 1.42 for predicting no change", "least_change_taken_as_resolved": "0.95 eV"}}}, "known_limit": "Our DFT code often warns that a k-mesh, which is shifted off Γ, lacks the crystal's symmetry. For 107 bulk crystals with that warning, the HSE06 gaps were within 0.1 eV of VASP's. Its effect on the slabs is untested.", "warnings": ["Nothing tests how far the two crystals would react in time, or whether this interface could be grown. Other faces, endings or oxygen contents can give very different values."], "caution": "Some of these results are doubtful; see the notes after them.", "substrate": {"formula": "Zr3GeO8", "space_group": "I-42m", "lattice_lengths_A": [5.009, 5.009, 10.454], "face": "(103)", "cells_in_the_ending": 1, "outer_planes_before_relaxing": "GeO, O at 0.3 Å, ZrO₂ at 0.8 Å, ZrO₂ at 1.6 Å", "on_the_relaxed_bare_face": "each element's outermost atom lies at a depth of 0.0 Å for O, 0.7 Å for Ge and 1.1 Å for Zr", "hse06_gap_eV": 5.72, "r2scan_rvv10_gap_without_spin_orbit_coupling_eV": 4.58, "spin_orbit_coupling_included": true, "bare_ionisation_energy_eV": 8.79, "bare_electron_affinity_eV": 3.08}, "film": {"formula": "BaMg2Bi2", "space_group": "P-3m1", "lattice_lengths_A": [4.86, 4.86, 8.248], "face": "(10-11)", "cells_in_the_ending": 1, "outer_planes_before_relaxing": "Mg, BaBi at 1.0 Å, Bi at 1.3 Å, Mg at 2.2 Å", "on_the_relaxed_bare_face": "each element's outermost atom lies at a depth of 0.0 Å for Mg, 0.2 Å for Bi and 0.5 Å for Ba", "note": "The lattice lengths are the unstrained crystal's, and the bare levels the strained film's.", "hse06_gap_eV": 0.49, "r2scan_rvv10_gap_without_spin_orbit_coupling_eV": 1.05, "spin_orbit_coupling_included": true, "bare_ionisation_energy_eV": 3.32, "bare_electron_affinity_eV": 2.84}, "fit": "1 cell of BaMg₂Bi₂(10-11) on 1 of Zr₃GeO₈(103), with [1-210] along [010], in 45.8 Å² and 114 atoms; the film is strained by +3.0% and −1.2% in the plane and −0.2% along its normal", "values": {"valence_offset_eV": 4.09, "conduction_offset_eV": -1.14, "work_of_separation_J_per_m2": 1.71, "shortest_distance_across_A": 1.95, "interface_dipole_eV": -1.38, "alignment": "straddling (type I), with the lower conduction edge in BaMg₂Bi₂ and the higher valence edge in BaMg₂Bi₂"}, "standard_errors": {}, "definitions": {"valence_offset_eV": "The film's valence edge less the substrate's.", "conduction_offset_eV": "The film's conduction edge less the substrate's.", "work_of_separation_J_per_m2": "The energy to part the interface into two relaxed slabs, with the film still strained.", "shortest_distance_across_A": "The shortest distance between an atom of the substrate and one of the film.", "interface_dipole_eV": "How far joining raises the film's levels against the substrate's, from where a common vacuum level puts them."}, "search": ["the learned potential PET-MAD, with D3's dispersion, relaxed 32 placings of 2 pairs of endings, and has a work of separation of 1.75 J/m² for this one", "Zr₃GeO₈ ends, before relaxing and in one cell of its face, in GeO, O at 0.3 Å, ZrO₂ at 0.8 Å, ZrO₂ at 1.6 Å", "BaMg₂Bi₂ ends, before relaxing and in one cell of its face, in Mg, BaBi at 1.0 Å, Bi at 1.3 Å, Mg at 2.2 Å"], "other_endings": ["in the same DFT with Zr₃GeO₈ ending in ZrO₂, ZrO₂ at 0.9 Å, ZrO₂ at 1.8 Å, GeO at 2.3 Å, which ranks 0.33 J/m² behind: valence offset +4.48 eV, conduction offset −0.74 eV, dipole +0.14 eV and work of separation 1.39 J/m², with a bare ionisation energy of 7.67 eV for Zr₃GeO₈ and Mg–O nearest across (its joined cell's furthest atom, of Mg, moved 0.65 Å)"], "bonding": "shortest distance across 1.95 Å (Mg–O, the film's atom first); contacts within 1.17 times their covalent radii and 0.7 Å of both atoms' shortest: Mg–O 4.4 per nm² at 1.95 Å, Ba–O 4.4 per nm² at 2.55–2.61 Å, Bi–Ge 2.2 per nm² at 2.70 Å, Bi–Zr 2.2 per nm² at 3.74 Å", "structure": {"cell_A": [[5.009, 0.0, 0.0], [-2.504, 9.153, 0.0], [0.0, 0.0, 56.0]], "symbols": "O O Zr O Zr O Zr O O O Ge O O O Zr O Zr O Zr O O O Ge O O O Zr O Zr O Zr O O O Ge O O O Zr O Zr O Zr O O O Ge O O O Zr O Zr O Zr O O O Ge O O O Zr O Zr O Zr O O O Ge O O O Zr O Zr O Zr O O O Ge O Mg Bi Ba Bi Mg Mg Bi Ba Bi Mg Mg Bi Ba Bi Mg Mg Bi Ba Bi Mg Mg Bi Ba Bi Mg Mg Bi Ba Bi Mg", "substrate_atoms": 84, "positions_from_the_learned_potential_A": [[3.9, 3.36, 7.3], [3.21, 0.07, 7.32], [2.64, 1.9, 7.87], [-1.34, 6.22, 8.36], [-0.11, 7.8, 8.55], [1.05, 0.42, 8.47], [-0.22, 4.39, 8.79], [1.07, 6.04, 8.92], [1.4, 3.06, 9.05], [3.75, 1.91, 9.58], [-0.02, 0.64, 9.83], [1.38, 8.4, 9.99], [-1.09, 7.79, 10.39], [3.51, 4.46, 10.34], [2.48, 6.26, 10.36], [0.95, 1.23, 11.17], [2.43, 2.82, 11.2], [1.13, 4.55, 11.26], [0.06, 8.34, 11.99], [3.43, 1.03, 12.03], [1.57, 7.02, 12.12], [-1.03, 6.24, 12.47], [0.01, 4.84, 12.63], [3.94, 3.43, 12.78], [1.52, 2.65, 13.12], [-1.52, 8.66, 13.25], [0.0, 1.3, 13.34], [1.07, 5.19, 14.0], [2.5, 6.9, 14.05], [1.07, 8.61, 14.1], [2.5, 3.35, 14.77], [3.49, 5.14, 14.86], [4.02, 2.0, 14.99], [1.44, 1.22, 15.33], [-0.0, 8.96, 15.48], [-1.07, 7.54, 15.64], [1.52, 6.76, 15.98], [0.99, 3.62, 16.11], [-0.0, 5.41, 16.2], [3.57, 0.15, 16.86], [0.0, 1.86, 16.91], [3.57, 3.57, 16.96], [2.5, 7.46, 17.63], [0.99, 0.1, 17.72], [-0.99, 6.11, 17.85], [1.44, 5.33, 18.19], [2.5, 3.91, 18.34], [1.44, 2.5, 18.5], [4.02, 1.72, 18.84], [0.99, 7.73, 18.97], [2.5, 0.37, 19.06], [3.57, 4.26, 19.72], [0.0, 5.97, 19.77], [-1.44, 7.68, 19.83], [0.0, 2.42, 20.49], [0.99, 4.21, 20.58], [1.52, 1.07, 20.71], [3.94, 0.29, 21.05], [2.5, 8.03, 21.21], [1.44, 6.61, 21.36], [-0.97, 5.81, 21.72], [3.49, 2.68, 21.85], [2.51, 4.46, 21.87], [-1.44, 8.38, 22.58], [2.5, 0.92, 22.6], [1.06, 2.63, 22.67], [0.06, 6.49, 23.34], [0.99, 8.33, 23.52], [1.59, 5.15, 23.56], [-0.95, 4.4, 24.0], [0.1, 2.97, 24.11], [3.88, 1.67, 24.29], [1.48, 0.82, 24.51], [-1.48, 6.79, 24.64], [2.57, 8.55, 24.79], [1.21, 3.26, 25.45], [2.65, 4.97, 25.47], [1.17, 6.62, 25.7], [2.62, 1.52, 26.07], [3.35, 3.28, 26.61], [4.17, 0.28, 26.47], [-0.85, 8.57, 26.69], [0.05, 7.04, 27.05], [-1.24, 5.81, 27.01], [3.46, 0.22, 48.7], [0.96, 1.64, 48.47], [3.46, 4.2, 48.19], [0.96, 6.69, 47.94], [-1.54, 8.07, 47.06], [0.95, 2.06, 45.54], [3.46, 3.52, 44.7], [0.95, 6.08, 44.42], [-1.55, 8.62, 44.16], [3.46, 0.92, 43.35], [3.46, 3.97, 41.75], [0.95, 5.43, 40.93], [-1.55, 7.97, 40.68], [3.46, 1.36, 40.42], [0.95, 2.81, 39.6], [0.95, 5.87, 38.01], [-1.55, 7.32, 37.19], [3.46, 0.71, 36.93], [0.95, 3.25, 36.67], [3.46, 4.7, 35.86], [-1.55, 7.76, 34.26], [3.46, 0.06, 33.45], [0.96, 2.6, 33.08], [3.39, 5.14, 32.88], [0.83, 6.57, 32.25], [3.59, 0.4, 30.55], [1.25, 1.84, 29.7], [3.84, 4.19, 28.96], [1.44, 6.84, 29.37], [-2.23, 9.01, 28.0]], "relaxed_positions_A": [[3.9, 3.36, 7.3], [3.21, 0.07, 7.32], [2.64, 1.9, 7.87], [-1.34, 6.22, 8.36], [-0.11, 7.8, 8.55], [1.05, 0.42, 8.47], [-0.22, 4.39, 8.79], [1.07, 6.04, 8.92], [1.4, 3.06, 9.05], [3.75, 1.91, 9.58], [-0.02, 0.64, 9.83], [1.38, 8.4, 9.99], [-1.09, 7.79, 10.39], [3.51, 4.46, 10.34], [2.48, 6.26, 10.36], [0.95, 1.23, 11.17], [2.43, 2.82, 11.2], [1.13, 4.55, 11.26], [0.06, 8.34, 11.99], [3.43, 1.03, 12.03], [1.57, 7.02, 12.12], [-1.03, 6.24, 12.47], [0.01, 4.84, 12.63], [3.94, 3.43, 12.78], [1.52, 2.65, 13.12], [-1.52, 8.66, 13.25], [0.0, 1.3, 13.34], [1.07, 5.19, 14.0], [2.5, 6.9, 14.05], [1.07, 8.61, 14.1], [2.5, 3.35, 14.77], [3.49, 5.14, 14.86], [4.02, 2.0, 14.99], [1.44, 1.22, 15.33], [0.0, 8.96, 15.48], [-1.07, 7.54, 15.64], [1.52, 6.76, 15.98], [0.99, 3.62, 16.11], [0.0, 5.41, 16.2], [3.57, 0.15, 16.86], [0.0, 1.86, 16.91], [3.57, 3.57, 16.96], [2.5, 7.46, 17.63], [0.99, 0.1, 17.72], [-0.99, 6.11, 17.85], [1.44, 5.33, 18.19], [2.5, 3.91, 18.34], [1.44, 2.5, 18.5], [4.02, 1.72, 18.84], [0.99, 7.73, 18.97], [2.5, 0.37, 19.06], [3.57, 4.26, 19.72], [0.0, 5.97, 19.77], [-1.44, 7.68, 19.83], [0.0, 2.42, 20.49], [0.99, 4.21, 20.58], [1.52, 1.07, 20.71], [3.94, 0.29, 21.05], [2.5, 8.03, 21.21], [1.44, 6.61, 21.36], [-0.97, 5.81, 21.72], [3.48, 2.68, 21.83], [2.51, 4.47, 21.9], [-1.42, 8.38, 22.56], [2.49, 0.93, 22.62], [1.04, 2.62, 22.66], [0.04, 6.51, 23.36], [0.98, 8.33, 23.51], [1.54, 5.14, 23.55], [-1.01, 4.37, 23.97], [0.07, 2.96, 24.11], [3.87, 1.65, 24.28], [1.46, 0.83, 24.51], [-1.53, 6.79, 24.6], [2.55, 8.56, 24.82], [1.17, 3.26, 25.45], [2.61, 4.96, 25.47], [1.1, 6.61, 25.66], [2.58, 1.53, 26.11], [3.32, 3.28, 26.6], [4.12, 0.26, 26.47], [-0.93, 8.54, 26.66], [-0.0, 7.03, 27.03], [-1.28, 5.8, 26.98], [3.43, 0.21, 48.66], [0.93, 1.62, 48.44], [3.43, 4.19, 48.15], [0.93, 6.67, 47.9], [-1.57, 8.06, 47.02], [0.92, 2.04, 45.5], [3.43, 3.51, 44.67], [0.92, 6.06, 44.38], [-1.58, 8.6, 44.12], [3.43, 0.9, 43.31], [3.43, 3.96, 41.71], [0.92, 5.41, 40.9], [-1.58, 7.95, 40.64], [3.43, 1.34, 40.38], [0.92, 2.8, 39.57], [0.92, 5.85, 37.97], [-1.58, 7.3, 37.16], [3.43, 0.69, 36.9], [0.92, 3.23, 36.64], [3.43, 4.69, 35.82], [-1.58, 7.74, 34.23], [3.43, 0.04, 33.41], [0.93, 2.58, 33.08], [3.35, 5.1, 32.84], [0.79, 6.53, 32.24], [3.53, 0.4, 30.55], [1.24, 1.86, 29.58], [3.79, 4.22, 28.99], [1.36, 6.84, 29.36], [-2.28, 8.95, 28.01]], "largest_force_eV_per_A": 0.034}, "notes_on_the_results": {"warnings": ["The comparison with measurements had no search of the whole zone, and took every spin–orbit shift from r²SCAN, so it doesn't test how the edges of BaMg₂Bi₂ are found here."]}, "run_times": ["structure search with the learned potential PET-MAD and D3 (114 atoms): 502 s on 16 vCPUs (Intel Xeon).", "r²SCAN+rVV10 potentials and edges of a bulk crystal in our DFT code, 2 runs (5 to 12 atoms): 4 to 9 s each on 16 vCPUs (AMD EPYC, Intel Xeon).", "HSE06 band edges of a bulk crystal in our DFT code, 2 runs (5 to 12 atoms): 9 to 13 s each on 16 vCPUs (AMD EPYC).", "r²SCAN+rVV10 relaxation of a slab in our DFT code, 5 runs (30 to 114 atoms): 41 to 410 s each on 16 vCPUs (AMD EPYC, Intel Xeon).", "r²SCAN+rVV10 single point of a slab in our DFT code, 5 runs (30 to 114 atoms): 32 to 114 s each on 16 vCPUs (AMD EPYC, Intel Xeon).", "HSE06 band edges of Zr₃GeO₈, at listed points and over the zone, in our DFT code (12 atoms): 20 s on 16 vCPUs (AMD EPYC).", "HSE06 band edges of BaMg₂Bi₂, at listed points and over the zone, in our DFT code (5 atoms): 14 s on 16 vCPUs (Intel Xeon).", "HSE06 band edges of BaMg₂Bi₂ over the zone, without and with spin–orbit coupling, each started from r²SCAN, in our DFT code (5 atoms): 392 s on 16 vCPUs (Intel Xeon)."]}